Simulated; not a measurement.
{"formula": "Sr4Si2O7F2", "space_group": "P2_1/c", "property": "elastic stiffness", "method": {"name": "r²SCAN, from the stresses under strains of about 1% with the atoms relaxed, at 0 K", "program": "dft", "known_error": "In our tests of r²SCAN on semiconductors and insulators without moments, the bulk modulus was typically 6% from the measured one (167 crystals), and the shear modulus 4%, mostly too high (57)."}, "notes": ["The constants are the independent ones, in Voigt's notation, with x along a and y in the plane of a and b.", "The first three moduli are a polycrystal's, as Hill's means of Reuss's and Voigt's bounds, and they give the sound speeds and the Debye temperature. The hydrostatic bulk modulus is a single crystal's, in the limit of zero pressure. The minimum conductivity is Cahill's estimate of what vibrations alone would carry in the same solid fully disordered, at high temperature, and isn't the crystal's.", "An elastically stable crystal can still have unstable vibrations.", "The remaining notes are on the crystal's structure and ground state.", "The gap in r²SCAN is typically 20 to 30% too narrow, by our tests."], "values": {"bulk_modulus_GPa": 78.6, "shear_modulus_GPa": 43.0, "young_modulus_GPa": 109, "poisson_ratio": 0.27, "elastically_stable": true, "elastic_constants_GPa": {"C11": 143, "C12": 59.5, "C13": 47.0, "C22": 130, "C23": 48.2, "C33": 127, "C44": 44.3, "C55": 37.3, "C66": 53.3, "C15": 3.2, "C25": -0.5, "C35": 0.2, "C46": 0.5}, "density_g_per_cm3": 3.95, "hydrostatic_bulk_modulus_GPa": 78.4, "bulk_modulus_bounds_GPa": [78.4, 78.9], "shear_modulus_bounds_GPa": [42.6, 43.4], "universal_anisotropy_index": 0.1, "bulk_over_shear_modulus": 1.83, "young_moduli_along_x_y_z_GPa": [110, 97.7, 104], "linear_compressibilities_along_x_y_z_per_TPa": [3.62, 4.22, 4.93], "longitudinal_sound_speed_km_per_s": 5.87, "transverse_sound_speed_km_per_s": 3.3, "mean_sound_speed_km_per_s": 3.67, "debye_temperature_K": 437, "minimum_lattice_thermal_conductivity_W_per_m_K": 1.1}, "structure": {"cell": {"a": 7.951, "b": 11.092, "c": 11.314, "beta": 110.26}, "sites": [["Sr", "4e", 0.0297, 0.0885, 0.3051], ["Sr", "4e", 0.1692, 0.6363, 0.5795], ["Sr", "4e", 0.3371, 0.1361, 0.9192], ["Sr", "4e", 0.4669, 0.5767, 0.181], ["Si", "4e", 0.1474, 0.199, 0.6288], ["Si", "4e", 0.2654, 0.7, 0.8668], ["O", "4e", 0.06, 0.7268, 0.8708], ["O", "4e", 0.132, 0.2329, 0.4859], ["O", "4e", 0.1999, 0.06, 0.6691], ["O", "4e", 0.2684, 0.2115, 0.2389], ["O", "4e", 0.2793, 0.5609, 0.8276], ["O", "4e", 0.2721, 0.7111, 0.2543], ["O", "4e", 0.3954, 0.7343, 0.0076], ["F", "4e", 0.0746, 0.0061, 0.9013], ["F", "4e", 0.4265, 0.503, 0.6034]], "relaxed_in": "r²SCAN", "starting_structure": "a guess, made by putting other elements into another crystal's structure, and relaxing or resizing it with learned potentials"}, "ground_state": {"method": "r²SCAN", "program": "dft", "energy_above_hull_meV_per_atom": 0, "magnetic_order": "none"}, "run_times": {"this_property": ["r²SCAN relaxation in a fixed cell for the elastic constants, 9 runs (60 atoms, 24 k-points): from 38 s (2 steps) to 2.0 min (6 steps) on 16 vCPUs (Intel Xeon), summing to 11 min."]}}